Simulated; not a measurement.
{"material": "Pnma SrCO₃(001) on P-4m2 AlGaAs₂(112) [zincblende (110)]", "family": "junctions of semiconductors and insulators", "design": {"substrate": "AlGaAs2", "film": "SrCO3", "fit": 1}, "method": "One abrupt interface between two stoichiometric slabs in vacuum, at 0 K, with the film strained to the substrate. Indices are on the axes of each space group's standard setting. Each crystal was relaxed beforehand in r²SCAN+rVV10 in VASP. The learned potential PET-MAD ranked its faces and endings, and with D3 chose the arrangement, and but for magnetic metals and some other magnets set the film's thinning and inner displacements and each slab's far face, which DFT holds as they are. r²SCAN+rVV10 in our DFT code (PAW, 480 eV, dipole correction) relaxed up to 6 Å on each side of the interface, and the same atoms of each slab alone, for up to three pairs of endings. The values are those of the pair with the highest work of separation less the cost of its two cuts, which is the potential's less what the bare slabs gain in DFT. Band edges are those of the unstrained bulk crystals in HSE06, plus any spin–orbit shift from r²SCAN in VASP, lined up by the atoms' potentials in each slab's middle, and followed to the interface along any field there.", "check_against_measurements": {"summary": "The valence offsets were compared with published measurements on 103 pairs, whatever face was measured, and the conduction offsets on 40, many of them derived from measured gaps. They were 0.91 and 0.93 eV off (root mean square). Half of the valence offsets were within 0.38 eV, but 19 missed by over 1 eV, and the worst by 3.9 eV. Sorted afterwards, those with a face that is said to be made neutral by a partly filled plane, or with a warning of a field, did no better than predicting no change, and those with a gap of over 6 eV were about 1.2 eV off. The work and the dipole are unchecked. About a fifth of the library was added after this comparison: most of its magnets, ordered alloys and semimetals, every crystal of over 24 atoms, and those with Pr, Nd or a noble gas.", "properties": {"valence offset": {"bar": "missed, with a mean error in a change of 0.92 eV, against a bar of 0.35 and 1.76 for predicting no change", "least_change_taken_as_resolved": "0.95 eV"}, "conduction offset": {"bar": "missed, with a mean error in a change of 0.70 eV, against a bar of 0.35 and 1.42 for predicting no change", "least_change_taken_as_resolved": "0.95 eV"}}}, "warnings": ["AlGaAs₂ is a small ordered cell, which stands for a crystal whose mixed atoms are usually disordered. Its gap and band edges may differ from a random one's by a few tenths of an eV.", "Nothing tests how far the two crystals would react in time, or whether this interface could be grown. Other faces, endings or oxygen contents can give very different values."], "substrate": {"formula": "AlGaAs2", "space_group": "P-4m2", "lattice_lengths_A": [3.996, 3.996, 5.672], "face": "(112)", "cells_in_the_ending": 1, "outer_planes_before_relaxing": "AlGaAs₂, AlGaAs₂ at 2.0 Å", "on_the_relaxed_bare_face": "each element's outermost atom lies at a depth of 0.0 Å for As, 0.7 Å for Ga and 0.7 Å for Al", "hse06_gap_eV": 1.75, "r2scan_rvv10_gap_without_spin_orbit_coupling_eV": 1.46, "spin_orbit_coupling_included": true, "bare_ionisation_energy_eV": 5.47, "bare_electron_affinity_eV": 3.72}, "film": {"formula": "SrCO3", "space_group": "Pnma", "lattice_lengths_A": [5.914, 5.107, 8.407], "face": "(001)", "cells_in_the_ending": 1, "outer_planes_before_relaxing": "SrO, O₂ at 0.8 Å, C₂ at 1.4 Å, O₂ at 2.0 Å", "on_the_relaxed_bare_face": "each element's outermost atom lies at a depth of 0.0 Å for O, 0.3 Å for Sr and 1.3 Å for C", "note": "The lattice lengths are the unstrained crystal's, and the bare levels the strained film's.", "hse06_gap_eV": 6.4, "r2scan_rvv10_gap_without_spin_orbit_coupling_eV": 5.05, "spin_orbit_coupling_included": true, "bare_ionisation_energy_eV": 5.81, "bare_electron_affinity_eV": -0.59}, "fit": "3 cells of SrCO₃(001) on 2 of AlGaAs₂(112), with [100] along [1-10], in 90.5 Å² and 238 atoms; the film is strained by +4.5% and −4.5% in the plane and −0.2% along its normal", "values": {"valence_offset_eV": -2.53, "conduction_offset_eV": 2.12, "work_of_separation_J_per_m2": 0.65, "shortest_distance_across_A": 1.82, "interface_dipole_eV": -2.19, "alignment": "straddling (type I), with the lower conduction edge in AlGaAs₂ and the higher valence edge in AlGaAs₂"}, "standard_errors": {}, "definitions": {"valence_offset_eV": "The film's valence edge less the substrate's.", "conduction_offset_eV": "The film's conduction edge less the substrate's.", "work_of_separation_J_per_m2": "The energy to part the interface into two relaxed slabs, with the film still strained.", "shortest_distance_across_A": "The shortest distance between an atom of the substrate and one of the film.", "interface_dipole_eV": "How far joining raises the film's levels against the substrate's, from where a common vacuum level puts them."}, "search": ["the learned potential PET-MAD, with D3's dispersion, relaxed 32 placings, and has a work of separation of 0.66 J/m² for this one", "AlGaAs₂ ends, before relaxing and in one cell of its face, in AlGaAs₂, AlGaAs₂ at 2.0 Å", "SrCO₃ ends, before relaxing and in one cell of its face, in SrO, O₂ at 0.8 Å, C₂ at 1.4 Å, O₂ at 2.0 Å", "AlGaAs₂'s indices are on its ordered cell's axes, and its (112) is the (110) face of its parent zincblende"], "other_endings": [], "bonding": "shortest distance across 1.82 Å (O–Al, the film's atom first); contacts within 1.17 times their covalent radii and 0.7 Å of both atoms' shortest: O–Al 1.1 per nm² at 1.82 Å, O–Ga 1.1 per nm² at 1.99 Å, Sr–As 4.4 per nm² at 3.06–3.66 Å", "structure": {"cell_A": [[5.651, 0.0, 0.0], [0.0, 16.013, 0.0], [0.0, 0.0, 56.0]], "symbols": "As Ga Al As As Ga Al As As Ga Al As As Ga Al As As Ga Al As As Ga Al As As Ga Al As As Ga Al As As Ga Al As As Ga Al As As Ga Al As As Ga Al As As Ga Al As As Ga Al As As Ga Al As As Ga Al As As Ga Al As As Ga Al As As Ga Al As As Ga Al As As Ga Al As As Ga Al As Sr O O O C C O O O Sr Sr O O O C C O O O Sr Sr O O O C C O O O Sr Sr O O O C C O O O Sr Sr O O O C C O O O Sr Sr O O O C C O O O Sr Sr O O O C C O O O Sr Sr O O O C C O O O Sr Sr O O O C C O O O Sr Sr O O O C C O O O Sr Sr O O O C C O O O Sr Sr O O O C C O O O Sr Sr O O O C C O O O Sr Sr O O O C C O O O Sr Sr O O O C C O O O Sr", "substrate_atoms": 88, "positions_from_the_learned_potential_A": [[4.04, 1.96, 7.04], [5.23, 3.95, 7.72], [5.23, 7.97, 7.71], [4.07, 5.96, 7.05], [1.42, 7.96, 9.28], [2.84, 1.95, 9.2], [2.84, 5.96, 9.17], [1.42, 3.96, 9.29], [4.21, 5.95, 11.24], [5.63, 7.95, 11.29], [5.64, 3.96, 11.29], [4.22, 1.96, 11.26], [1.41, 3.95, 13.27], [2.83, 5.95, 13.27], [2.83, 1.95, 13.27], [1.41, 7.96, 13.27], [4.24, 1.96, 15.27], [0.0, 3.96, 15.27], [0.0, 7.96, 15.27], [4.24, 5.96, 15.28], [1.41, 7.97, 17.27], [2.83, 1.96, 17.27], [2.83, 5.97, 17.27], [1.41, 3.97, 17.28], [4.24, 5.97, 19.27], [0.0, 7.98, 19.28], [0.0, 3.97, 19.28], [4.24, 1.97, 19.28], [1.41, 3.98, 21.28], [2.83, 5.98, 21.28], [2.83, 1.98, 21.28], [1.41, 7.99, 21.28], [4.24, 1.99, 23.26], [0.02, 4.0, 23.34], [0.03, 7.96, 23.33], [4.22, 5.99, 23.3], [1.42, 7.96, 25.37], [2.86, 2.04, 25.3], [2.88, 5.96, 25.37], [1.39, 3.98, 25.4], [4.24, 5.94, 27.35], [5.19, 15.96, 26.67], [5.54, 3.86, 27.39], [4.07, 1.9, 27.42], [4.04, 9.97, 7.04], [5.23, 11.96, 7.72], [5.23, 15.98, 7.71], [4.07, 13.96, 7.05], [1.42, 15.96, 9.28], [2.84, 9.96, 9.2], [2.84, 13.97, 9.17], [1.42, 11.97, 9.29], [4.21, 13.96, 11.24], [5.63, 15.96, 11.29], [5.64, 11.97, 11.29], [4.22, 9.97, 11.26], [1.41, 11.96, 13.27], [2.83, 13.96, 13.27], [2.83, 9.96, 13.27], [1.41, 15.96, 13.27], [4.24, 9.96, 15.27], [0.0, 11.97, 15.27], [0.0, 15.97, 15.27], [4.24, 13.97, 15.28], [1.41, 15.97, 17.27], [2.83, 9.97, 17.27], [2.83, 13.97, 17.27], [1.41, 11.98, 17.28], [4.24, 13.98, 19.27], [5.65, 15.98, 19.28], [0.0, 11.98, 19.28], [4.24, 9.98, 19.28], [1.41, 11.99, 21.28], [2.83, 13.99, 21.28], [2.83, 9.99, 21.28], [1.41, 15.99, 21.28], [4.23, 9.95, 23.27], [5.63, 11.96, 23.25], [5.62, 16.0, 23.23], [4.23, 13.99, 23.25], [1.43, 16.01, 25.19], [2.87, 9.92, 25.33], [2.8, 13.98, 25.24], [1.44, 11.96, 25.23], [4.02, 14.0, 27.34], [5.49, 8.03, 27.31], [5.19, 12.03, 26.69], [4.11, 10.04, 27.45], [4.91, 0.54, 48.68], [4.07, 3.22, 48.96], [1.06, 4.34, 48.07], [1.06, 2.08, 48.09], [3.91, 3.21, 47.71], [1.08, 3.2, 47.46], [3.88, 4.32, 47.03], [3.88, 2.09, 47.04], [1.15, 3.19, 46.17], [2.01, 0.55, 46.14], [4.71, 3.22, 44.76], [5.56, 0.51, 44.76], [2.67, 15.43, 43.93], [2.96, 1.63, 43.91], [5.64, 0.52, 43.48], [2.82, 0.52, 43.26], [5.49, 15.43, 42.8], [0.13, 1.63, 42.83], [2.76, 0.51, 41.98], [1.87, 3.21, 41.98], [4.83, 0.51, 40.56], [3.94, 3.21, 40.57], [1.2, 4.3, 39.74], [0.92, 2.09, 39.72], [3.88, 3.2, 39.29], [1.06, 3.2, 39.07], [4.04, 4.3, 38.61], [3.74, 2.09, 38.63], [1.12, 3.21, 37.78], [2.0, 0.51, 37.79], [4.7, 3.2, 36.37], [5.58, 0.51, 36.38], [2.67, 15.43, 35.55], [2.96, 1.63, 35.53], [5.64, 0.52, 35.09], [2.82, 0.52, 34.87], [5.49, 15.43, 34.42], [0.13, 1.63, 34.44], [2.73, 0.52, 33.6], [1.87, 3.21, 33.64], [4.82, 0.54, 32.21], [4.08, 3.24, 32.43], [0.96, 4.12, 31.14], [0.49, 2.08, 30.33], [3.69, 3.17, 31.2], [0.73, 3.3, 30.18], [3.75, 4.23, 30.47], [3.26, 2.05, 30.76], [0.83, 3.81, 28.94], [2.15, 0.31, 29.45], [4.91, 5.87, 48.68], [4.07, 8.55, 48.96], [1.06, 9.67, 48.07], [1.06, 7.42, 48.09], [3.91, 8.55, 47.71], [1.08, 8.54, 47.46], [3.88, 9.66, 47.03], [3.88, 7.43, 47.04], [1.15, 8.52, 46.17], [2.01, 5.89, 46.14], [4.71, 8.55, 44.76], [5.56, 5.84, 44.76], [2.67, 4.76, 43.93], [2.96, 6.96, 43.91], [5.64, 5.85, 43.48], [2.82, 5.86, 43.26], [5.49, 4.75, 42.8], [0.13, 6.96, 42.83], [2.76, 5.84, 41.98], [1.87, 8.54, 41.98], [4.83, 5.85, 40.56], [3.94, 8.55, 40.57], [1.2, 9.64, 39.74], [0.92, 7.43, 39.72], [3.88, 8.54, 39.29], [1.06, 8.54, 39.07], [4.04, 9.64, 38.61], [3.74, 7.43, 38.63], [1.12, 8.55, 37.78], [2.0, 5.85, 37.79], [4.7, 8.54, 36.37], [5.58, 5.85, 36.38], [2.67, 4.76, 35.55], [2.96, 6.96, 35.53], [5.64, 5.85, 35.09], [2.82, 5.86, 34.87], [5.49, 4.75, 34.42], [0.13, 6.96, 34.44], [2.72, 5.85, 33.59], [1.85, 8.57, 33.63], [4.87, 5.88, 32.22], [4.07, 8.44, 32.47], [0.45, 9.68, 30.42], [0.96, 7.63, 31.17], [3.69, 8.55, 31.24], [0.73, 8.47, 30.22], [3.24, 9.68, 30.83], [3.77, 7.52, 30.48], [0.88, 8.0, 28.98], [2.19, 5.9, 29.64], [4.91, 11.21, 48.68], [4.07, 13.89, 48.96], [1.06, 15.01, 48.07], [1.06, 12.76, 48.09], [3.91, 13.89, 47.71], [1.08, 13.88, 47.46], [3.88, 15.0, 47.03], [3.88, 12.77, 47.04], [1.15, 13.86, 46.17], [2.01, 11.22, 46.14], [4.71, 13.89, 44.76], [5.56, 11.18, 44.76], [2.67, 10.09, 43.93], [2.96, 12.3, 43.91], [5.64, 11.19, 43.48], [2.82, 11.19, 43.26], [5.49, 10.09, 42.8], [0.13, 12.3, 42.83], [2.76, 11.18, 41.98], [1.87, 13.88, 41.98], [4.83, 11.19, 40.56], [3.94, 13.88, 40.57], [1.2, 14.97, 39.74], [0.92, 12.77, 39.72], [3.88, 13.87, 39.29], [1.06, 13.87, 39.07], [4.04, 14.97, 38.61], [3.74, 12.77, 38.63], [1.12, 13.89, 37.78], [2.0, 11.19, 37.79], [4.7, 13.88, 36.37], [5.58, 11.19, 36.38], [2.67, 10.09, 35.55], [2.96, 12.3, 35.53], [5.64, 11.19, 35.09], [2.82, 11.19, 34.87], [5.49, 10.09, 34.42], [0.13, 12.3, 34.44], [2.72, 11.18, 33.6], [1.86, 13.89, 33.62], [4.81, 11.23, 32.22], [4.01, 13.84, 32.32], [1.06, 15.0, 31.35], [1.05, 12.77, 31.37], [3.92, 13.87, 31.03], [1.07, 13.88, 30.7], [3.89, 15.0, 30.43], [3.89, 12.75, 30.38], [1.19, 13.86, 29.43], [2.1, 11.39, 29.52]], "relaxed_positions_A": [[4.04, 1.96, 7.04], [5.23, 3.95, 7.72], [5.23, 7.97, 7.71], [4.07, 5.96, 7.05], [1.42, 7.96, 9.28], [2.84, 1.95, 9.2], [2.84, 5.96, 9.17], [1.42, 3.96, 9.29], [4.21, 5.95, 11.24], [5.63, 7.95, 11.29], [5.64, 3.96, 11.29], [4.22, 1.96, 11.26], [1.41, 3.95, 13.27], [2.83, 5.95, 13.27], [2.83, 1.95, 13.27], [1.41, 7.96, 13.27], [4.24, 1.96, 15.27], [0.0, 3.96, 15.27], [0.0, 7.96, 15.27], [4.24, 5.96, 15.28], [1.41, 7.97, 17.27], [2.83, 1.96, 17.27], [2.83, 5.97, 17.27], [1.41, 3.97, 17.28], [4.24, 5.97, 19.27], [0.0, 7.98, 19.28], [0.0, 3.97, 19.28], [4.24, 1.97, 19.28], [1.41, 3.98, 21.28], [2.83, 5.98, 21.28], [2.83, 1.98, 21.28], [1.41, 7.99, 21.28], [4.24, 2.0, 23.27], [0.03, 4.0, 23.33], [0.04, 7.96, 23.33], [4.23, 5.98, 23.3], [1.44, 7.96, 25.39], [2.86, 2.03, 25.29], [2.91, 5.95, 25.39], [1.41, 3.98, 25.41], [4.29, 5.94, 27.38], [5.19, 15.95, 26.67], [5.55, 3.84, 27.39], [4.06, 1.9, 27.43], [4.04, 9.97, 7.04], [5.23, 11.96, 7.72], [5.23, 15.98, 7.71], [4.07, 13.96, 7.05], [1.42, 15.96, 9.28], [2.84, 9.96, 9.2], [2.84, 13.97, 9.17], [1.42, 11.97, 9.29], [4.21, 13.96, 11.24], [5.63, 15.96, 11.29], [5.64, 11.97, 11.29], [4.22, 9.97, 11.26], [1.41, 11.96, 13.27], [2.83, 13.96, 13.27], [2.83, 9.96, 13.27], [1.41, 15.96, 13.27], [4.24, 9.96, 15.27], [0.0, 11.97, 15.27], [0.0, 15.97, 15.27], [4.24, 13.97, 15.28], [1.41, 15.97, 17.27], [2.83, 9.97, 17.27], [2.83, 13.97, 17.27], [1.41, 11.98, 17.28], [4.24, 13.98, 19.27], [5.65, 15.98, 19.28], [0.0, 11.98, 19.28], [4.24, 9.98, 19.28], [1.41, 11.99, 21.28], [2.83, 13.99, 21.28], [2.83, 9.99, 21.28], [1.41, 15.99, 21.28], [4.24, 9.95, 23.28], [5.63, 11.96, 23.24], [5.62, 16.0, 23.23], [4.23, 13.98, 23.26], [1.44, 16.01, 25.21], [2.87, 9.93, 25.32], [2.8, 13.99, 25.24], [1.45, 11.96, 25.23], [4.01, 14.0, 27.35], [5.51, 8.05, 27.31], [5.18, 12.04, 26.67], [4.12, 10.05, 27.45], [4.88, 0.54, 48.65], [4.04, 3.22, 48.94], [1.03, 4.34, 48.04], [1.03, 2.08, 48.07], [3.88, 3.21, 47.69], [1.05, 3.2, 47.44], [3.84, 4.32, 47.0], [3.85, 2.1, 47.01], [1.12, 3.19, 46.14], [1.98, 0.55, 46.12], [4.68, 3.22, 44.74], [5.53, 0.51, 44.73], [2.64, 15.43, 43.91], [2.93, 1.63, 43.89], [5.6, 0.52, 43.45], [2.79, 0.52, 43.24], [5.46, 15.43, 42.78], [0.1, 1.63, 42.81], [2.72, 0.51, 41.95], [1.84, 3.21, 41.96], [4.8, 0.52, 40.54], [3.91, 3.21, 40.54], [1.17, 4.3, 39.72], [0.89, 2.09, 39.69], [3.85, 3.2, 39.26], [1.03, 3.2, 39.04], [4.0, 4.3, 38.59], [3.71, 2.09, 38.61], [1.09, 3.21, 37.76], [1.97, 0.51, 37.77], [4.67, 3.21, 36.34], [5.55, 0.52, 36.35], [2.64, 15.43, 35.52], [2.93, 1.63, 35.5], [5.6, 0.52, 35.07], [2.79, 0.52, 34.85], [5.46, 15.43, 34.39], [0.1, 1.63, 34.42], [2.7, 0.52, 33.57], [1.84, 3.22, 33.58], [4.79, 0.55, 32.17], [4.07, 3.25, 32.42], [0.96, 4.14, 31.13], [0.47, 2.09, 30.38], [3.67, 3.18, 31.18], [0.73, 3.3, 30.19], [3.74, 4.23, 30.45], [3.23, 2.06, 30.75], [0.84, 3.78, 28.94], [2.09, 0.32, 29.42], [4.88, 5.88, 48.65], [4.04, 8.56, 48.94], [1.03, 9.68, 48.04], [1.03, 7.42, 48.07], [3.88, 8.55, 47.69], [1.05, 8.54, 47.44], [3.84, 9.66, 47.0], [3.85, 7.44, 47.01], [1.12, 8.53, 46.14], [1.98, 5.89, 46.12], [4.68, 8.56, 44.74], [5.53, 5.85, 44.73], [2.64, 4.76, 43.91], [2.93, 6.97, 43.89], [5.6, 5.86, 43.45], [2.79, 5.86, 43.24], [5.46, 4.76, 42.78], [0.1, 6.97, 42.81], [2.72, 5.85, 41.95], [1.84, 8.55, 41.96], [4.8, 5.86, 40.54], [3.91, 8.55, 40.54], [1.17, 9.64, 39.72], [0.89, 7.43, 39.69], [3.85, 8.54, 39.26], [1.03, 8.54, 39.04], [4.0, 9.64, 38.59], [3.71, 7.43, 38.61], [1.09, 8.55, 37.76], [1.97, 5.85, 37.77], [4.67, 8.54, 36.34], [5.55, 5.85, 36.35], [2.64, 4.76, 35.52], [2.93, 6.97, 35.5], [5.6, 5.86, 35.07], [2.79, 5.86, 34.85], [5.46, 4.76, 34.39], [0.1, 6.97, 34.42], [2.7, 5.85, 33.57], [1.82, 8.57, 33.57], [4.85, 5.89, 32.18], [4.05, 8.45, 32.46], [0.45, 9.68, 30.48], [0.96, 7.61, 31.17], [3.68, 8.55, 31.22], [0.74, 8.47, 30.24], [3.22, 9.68, 30.81], [3.77, 7.52, 30.46], [0.91, 8.05, 28.99], [2.17, 5.91, 29.58], [4.88, 11.22, 48.65], [4.04, 13.9, 48.94], [1.03, 15.01, 48.04], [1.03, 12.76, 48.07], [3.88, 13.89, 47.69], [1.05, 13.88, 47.44], [3.84, 15.0, 47.0], [3.85, 12.77, 47.01], [1.12, 13.86, 46.14], [1.98, 11.23, 46.12], [4.68, 13.89, 44.74], [5.53, 11.19, 44.73], [2.64, 10.1, 43.91], [2.93, 12.31, 43.89], [5.6, 11.2, 43.45], [2.79, 11.2, 43.24], [5.46, 10.09, 42.78], [0.1, 12.31, 42.81], [2.72, 11.19, 41.95], [1.84, 13.89, 41.96], [4.8, 11.19, 40.54], [3.91, 13.89, 40.54], [1.17, 14.98, 39.72], [0.89, 12.77, 39.69], [3.85, 13.88, 39.26], [1.03, 13.88, 39.04], [4.0, 14.98, 38.59], [3.71, 12.77, 38.61], [1.09, 13.89, 37.76], [1.97, 11.19, 37.77], [4.67, 13.88, 36.34], [5.55, 11.19, 36.35], [2.64, 10.1, 35.52], [2.93, 12.31, 35.5], [5.6, 11.2, 35.07], [2.79, 11.2, 34.85], [5.46, 10.09, 34.39], [0.1, 12.31, 34.42], [2.69, 11.19, 33.58], [1.83, 13.89, 33.58], [4.78, 11.23, 32.18], [3.99, 13.85, 32.31], [1.02, 15.0, 31.35], [1.02, 12.77, 31.36], [3.88, 13.87, 31.02], [1.03, 13.88, 30.69], [3.84, 15.01, 30.42], [3.84, 12.76, 30.38], [1.14, 13.87, 29.42], [2.06, 11.38, 29.48]], "largest_force_eV_per_A": 0.046}, "run_times": ["structure search with the learned potential PET-MAD and D3 (238 atoms): 886 s on 16 vCPUs (AMD EPYC).", "r²SCAN+rVV10 potentials and edges of a bulk crystal in our DFT code, 2 runs (4 to 20 atoms): 7 s each on 16 vCPUs (AMD EPYC, Intel Xeon).", "HSE06 band edges of a bulk crystal in our DFT code, 2 runs (4 to 20 atoms): 9 s each on 16 vCPUs (AMD EPYC).", "r²SCAN+rVV10 relaxation of a slab in our DFT code, 3 runs (88 to 238 atoms): 199 to 2,623 s each on 16 vCPUs (Intel Xeon).", "r²SCAN+rVV10 single point of a slab in our DFT code, 3 runs (88 to 238 atoms): 75 to 404 s each on 16 vCPUs (AMD EPYC, Intel Xeon)."]}